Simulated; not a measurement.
{"property": "nucleation of a metal on a surface: a small cluster, flat against heaped", "metal": "Ta", "atoms": 5, "substrate": "monolayer MoS₂", "series": ["Ta clusters on monolayer MoS₂, by the number of atoms", "Clusters of 5 atoms on monolayer MoS₂, by the metal", "Clusters of 5 Ta atoms, by the substrate"], "slab": "It's one free-standing layer. Its cell has 48 atoms.", "method": "Plane-wave PAW DFT, with a dipole correction, a 2×2 k-mesh and 0.03 eV of Gaussian smearing, from which the energies are extrapolated to none. r²SCAN+rVV10 (cutoff 450 eV) chose the structures. PBEsol (420 eV) and rev-vdW-DF2 (420 eV) relaxed those again wherever they give a value, with no wider search. Each of these has its own lattice constant. In the DFT code each final energy had a search for lower electronic states with collinear spins, which doesn't try every magnetic order. There is no spin–orbit, zero-point or thermal term, and no vibrations were calculated. The free atom is in each method's lowest state, which needn't be the real atom's.", "search": "The learned potentials PET-MAD-S v1.6.0 and PET-OMat-S v1.0.0 (with D3) and a third one relaxed 470 random, grown and altered starts, and any that split or came within 4.3 Å of its periodic image was dropped. r²SCAN+rVV10 at 450 eV on a 1×1 k-mesh shifted off Γ began to relax 22 of their low structures, and went on with 6, of which 4 had the full settings. A potential also chose some of the relaxations' steps, but every structure here ends on DFT's own forces (at most 0.06 eV/Å, or 0.08 in the other relaxed methods).", "definitions": "A cluster is heaped if an atom sits on top of others, or stands over 1.2 Å above one and clearly further from the slab, so an upright one counts. Any other is called flat, and can be tilted, puckered or even three-dimensional. Either may be a saddle. One under which a bond of the slab has parted counts apart, as reacted. Reactions, alloying and defects weren't searched for. But for their difference, the energies are of the lower of flat and heaped, and a positive binding is a gain.", "known_errors": "This method missed our own marks against measurements. In r²SCAN+rVV10, dimers' binding on metals had a median error of 47% (0.09 eV; always guessing the measured median gives 34%), too strong in 6 of 14, with the right sign in 10 of 11 changes over 0.1 eV. Lone atoms' binding, nearly all on metals, had a median error of 26% (0.53 eV; always guessing the measured median gives 15%), too strong in 21 of 26, with the right sign in 48 of 62 changes over 0.1 eV. Whether the flat cluster of six is the lower gave the observed wetting in 50 of 59 pairs, and wrongly said 'wets' in 9 and 'does not wet' in 0, while guessing that metals alone are wetted gets 50. No nitride, silica or passivated face was among these. A search of twice the effort from another seed, on 25 random pairs of this sort, ended over 0.1 eV lower for 8 of 129 structures and as much higher for 1 (by at most 1.2 eV, or 11% of that one's binding against free atoms). It found 6 forms that the first hadn't, and missed 3. With a denser mesh (and a metal one layer thicker) or a wider sheet, the binding per atom of 12 clusters of four against free atoms moved by at most 0.09 eV (2%). Heaped less flat moved by at most 0.11 eV (10% of its mean size), but for one case whose new search missed the lowest heap, by 2.0 eV.", "doubts": ["Some of these results are doubtful; see the notes after them."], "energies_eV": {"heaped less flat, for the whole cluster (positive if flat is lower)": {"r²SCAN+rVV10": -1.25, "PBEsol": -1.26, "rev-vdW-DF2": -1.73}, "binding per atom, against lone adatoms": {"r²SCAN+rVV10": 2.42, "PBEsol": 2.59, "rev-vdW-DF2": 2.53}, "binding of the last atom, against a lone adatom": {"r²SCAN+rVV10": 2.75, "PBEsol": 3.11, "rev-vdW-DF2": 3.11}, "energy per atom over the bulk metal": {"r²SCAN+rVV10": 2.81, "PBEsol": 2.68, "rev-vdW-DF2": 2.6}, "binding per atom, against free atoms": {"r²SCAN+rVV10": 5.5, "PBEsol": 6.26, "rev-vdW-DF2": 5.66}}, "agreement_on_the_sign": {"heaped less flat, for the whole cluster (positive if flat is lower)": "all 3 methods agree", "binding per atom, against lone adatoms": "all 3 methods agree"}, "reacted_over_the_lowest_intact_in_r²SCAN+rVV10_eV": -5.11, "structures_in_r²SCAN+rVV10": {"surface_cell_ang": [[12.69, 0.0], [6.34, 10.99]], "flat": {"shape": "planar", "raised_atoms": 0, "distances_between_neighbours_ang": [2.69, 2.69, 2.83, 2.83, 2.86, 2.86, 3.02], "each_atom's_nearest_in_the_slab_ang": ["S 2.32, S 2.43, S 2.43", "S 2.32, S 2.35, S 2.63", "S 2.32, S 2.35, S 2.57", "S 2.32, S 2.35, S 2.57", "S 2.32, S 2.35, S 2.63"], "heights_over_the_clean_slab's_highest_atom_but_H_ang": [1.49, 1.59, 1.57, 1.57, 1.59], "largest_move_of_a_slab_atom_but_H_ang": 0.25, "bader_charge_e": 4.07, "atoms'_Hirshfeld_moments_muB": [0.2, 0.7, 0.7, 0.7, 0.7], "moment_of_the_cell_muB": 3.0, "highest_filled_and_lowest_empty_level_on_the_mesh_from_the_vacuum_eV": [-4.26, -4.16], "binding_within_the_cluster_lifted_off_and_frozen_eV": 15.64, "binding_of_that_frozen_cluster_to_the_slab_eV": 10.62, "distance_to_its_periodic_image_ang": 7.0, "atoms_from_its_middle_ang": ["Ta -0.85 -0.49 -0.07", "Ta -2.22 2.02 0.03", "Ta 0.46 2.01 0.01", "Ta 1.97 -0.60 0.01", "Ta 0.64 -2.93 0.03"], "nearest_slab_atoms_ang": ["S 2.40 -2.44 -1.39", "S -0.91 3.29 -1.40", "S 0.64 0.37 -1.62", "S -2.64 0.30 -1.51", "S -1.06 -2.43 -1.51", "S 3.81 0.36 -1.52", "S 2.22 3.11 -1.52", "S -4.09 3.09 -1.48", "S 0.63 -5.09 -1.48", "Mo -0.95 -0.55 -3.22", "Mo -2.54 2.19 -3.13", "Mo 0.62 -3.30 -3.13", "Mo 2.23 -0.56 -3.17", "Mo 0.64 2.21 -3.17"]}, "heaped": {"shape": "three-dimensional", "raised_atoms": 1, "distances_between_neighbours_ang": [2.55, 2.55, 2.56, 2.62, 2.62, 2.67, 2.87, 2.87, 3.05], "each_atom's_nearest_in_the_slab_ang": ["S 2.34, S 2.47, S 2.52", "S 2.31, S 2.46, S 2.46", "S 2.34, S 2.47, S 2.52", "S 3.62", "S 3.15, S 3.16"], "heights_over_the_clean_slab's_highest_atom_but_H_ang": [1.6, 1.59, 1.6, 3.62, 2.74], "largest_move_of_a_slab_atom_but_H_ang": 0.11, "bader_charge_e": 2.63, "atoms'_Hirshfeld_moments_muB": [0.0, 0.7, 0.0, 0.3, -0.3], "moment_of_the_cell_muB": 1.0, "highest_filled_and_lowest_empty_level_on_the_mesh_from_the_vacuum_eV": [-3.82, -3.5], "binding_within_the_cluster_lifted_off_and_frozen_eV": 20.97, "binding_of_that_frozen_cluster_to_the_slab_eV": 6.53, "distance_to_its_periodic_image_ang": 9.4, "atoms_from_its_middle_ang": ["Ta -1.52 -0.29 -0.63", "Ta 0.00 2.15 -0.64", "Ta 1.52 -0.28 -0.63", "Ta 0.00 0.41 1.39", "Ta 0.00 -1.99 0.51"], "nearest_slab_atoms_ang": ["S 0.00 0.48 -2.23", "S -1.63 3.23 -2.14", "S 1.63 3.23 -2.14", "S -3.28 0.49 -2.19", "S 3.28 0.49 -2.19", "S -1.62 -2.26 -2.19", "S 1.61 -2.27 -2.18", "Mo 0.00 2.36 -3.81", "Mo -1.63 -0.43 -3.82", "Mo 1.63 -0.43 -3.82"]}, "reacted": {"shape": "three-dimensional", "distances_between_neighbours_ang": [2.5, 2.5, 2.57, 2.58, 2.85, 2.91, 2.91], "each_atom's_nearest_in_the_slab_ang": ["S 2.34, S 2.44, S 2.55", "S 2.34, S 2.44, S 2.55", "S 2.51, S 2.56, S 2.63, Mo 2.67", "S 2.51, S 2.57, S 2.63, Mo 2.67", "S 2.48, S 2.63, S 2.63"], "heights_over_the_clean_slab's_highest_atom_but_H_ang": [1.59, 1.59, 0.52, 0.52, 1.44], "slab_bonds_parted": {"Mo–S": 6}, "largest_move_of_a_slab_atom_but_H_ang": 3.05, "bader_charge_e": 4.66, "atoms'_Hirshfeld_moments_muB": [0.0, 0.0, 0.2, 0.2, 0.2], "moment_of_the_cell_muB": 1.0, "highest_filled_and_lowest_empty_level_on_the_mesh_from_the_vacuum_eV": [-4.66, -4.27], "distance_to_its_periodic_image_ang": 8.0, "atoms_from_its_middle_ang": ["Ta 1.87 0.57 0.46", "Ta 0.44 -1.90 0.46", "Ta -1.81 -1.68 -0.61", "Ta 0.55 2.41 -0.61", "Ta -1.04 0.60 0.31"], "nearest_slab_atoms_ang": ["S 0.60 1.90 1.90", "S -1.35 -1.47 1.90", "S 2.03 -1.17 -1.24", "S -2.76 1.59 -1.17", "S 1.95 4.36 -1.33", "S -2.80 -3.87 -1.33", "S 0.40 -3.88 -1.15", "S 3.56 1.59 -1.15", "S -4.29 -1.17 -1.32", "S -1.14 4.30 -1.32", "Mo 0.40 3.54 -3.03", "Mo -2.86 -2.11 -3.03", "Mo -1.17 0.68 -2.68", "Mo 1.93 0.77 -2.70", "Mo 0.30 -2.06 -2.70"]}}, "lone_adatom": {"binding_against_the_free_atom_eV": {"r²SCAN+rVV10": 3.08, "PBEsol": 3.67, "rev-vdW-DF2": 3.13}, "in_r²SCAN+rVV10": {"each_atom's_nearest_in_the_slab_ang": ["S 2.22, S 2.22, S 2.23"], "heights_over_the_clean_slab's_highest_atom_but_H_ang": [1.04], "largest_move_of_a_slab_atom_but_H_ang": 0.34, "bader_charge_e": 1.39, "atoms'_Hirshfeld_moments_muB": [0.8], "moment_of_the_cell_muB": 1.0, "highest_filled_and_lowest_empty_level_on_the_mesh_from_the_vacuum_eV": [-4.86, -4.25]}}, "free_atom's_unpaired_electrons": {"r²SCAN+rVV10": 3.0, "PBEsol": 3.0, "rev-vdW-DF2": 3.0, "HSE06+D3(BJ)": 3.0}, "bulk_metal_cohesive_energy_eV": {"r²SCAN+rVV10": 8.31, "PBEsol": 8.93, "rev-vdW-DF2": 8.26}, "clean_slab_in_r²SCAN+rVV10": {"band_edges_from_the_vacuum_on_a_3x3_mesh_through_Gamma_eV": [-6.16, -4.39]}, "other_runs": "Those of the lone adatom, the clean slab and the other references are in this pair's record of two atoms, and each smaller cluster's in its own.", "notes_on_the_results": {"doubts": ["With 2 Ta, a flat structure that was about 1.0 eV lower on the rough settings didn't keep that form as it was relaxed further. So the flat one that is left lies high, and the energies that would rest on it are left out.", "With 1, 2, 3, 4 and 5 Ta a reacted structure lies lower in r²SCAN+rVV10, so the intact ones that the energies use are only metastable."]}, "run_times": ["relaxations with a learned potential, and not DFT, 5 runs (53 atoms): 1 to 23 s each on one shared H100.", "search for a cluster's structures on the learned potential PET-MAD-S v1.6.0 (53 atoms): 225 s on 8 vCPUs (Intel Xeon).", "search for a cluster's structures on the learned potential PET-OMat-S v1.0.0 (53 atoms): 177 s on 8 vCPUs (Intel Xeon).", "r²SCAN+rVV10 points of a first look at a cluster, in the DFT code, 14 runs (53 atoms): 145 to 705 s each on 8 vCPUs (AMD EPYC, AMD EPYC 9755, Intel Xeon).", "r²SCAN+rVV10 points of a first look at a cluster (first steps chosen on PET-MAD-S v1.6.0, corrected to them), in the DFT code, 3 runs (53 atoms): 218 to 396 s each on 8 vCPUs (AMD EPYC, Intel Xeon).", "r²SCAN+rVV10 points of a first look at a cluster (first steps chosen on PET-OMat-S v1.0.0, corrected to them), in the DFT code, 5 runs (53 atoms): 169 to 318 s each on 8 vCPUs (AMD EPYC, Intel Xeon).", "r²SCAN+rVV10 points that relax a cluster (first steps chosen on PET-OMat-S v1.0.0, corrected to them), in the DFT code, 2 runs (53 atoms): 110 to 203 s each on 8 vCPUs (AMD EPYC).", "r²SCAN+rVV10 points that relax a cluster, in the DFT code, 3 runs (53 atoms): 136 to 514 s each on 8 vCPUs (AMD EPYC, Intel Xeon).", "r²SCAN+rVV10 points that relax a cluster (first steps chosen on PET-MAD-S v1.6.0, corrected to them), in the DFT code (53 atoms): 330 s on 8 vCPUs (AMD EPYC 9755).", "r²SCAN+rVV10 points that relax a cluster, with the search for lower states (first steps chosen on PET-OMat-S v1.0.0, corrected to them), in the DFT code, 2 runs (53 atoms): 790 to 1,957 s each on 16 vCPUs (Intel Xeon).", "r²SCAN+rVV10 points that relax a cluster, with the search for lower states, in the DFT code, 2 runs (53 atoms): 296 to 879 s each on 16 vCPUs (AMD EPYC, Intel Xeon 6975P-C).", "PBEsol points that relax a cluster, with the search for lower states (first steps chosen on PET-OMat-S v1.0.0, corrected to them), in the DFT code, 2 runs (53 atoms): 363 to 400 s each on 16 vCPUs (Intel Xeon, Intel Xeon 6975P-C).", "rev-vdW-DF2 points that relax a cluster, with the search for lower states (first steps chosen on PET-OMat-S v1.0.0, corrected to them), in the DFT code, 2 runs (53 atoms): 136 to 823 s each on 16 vCPUs (AMD EPYC).", "r²SCAN+rVV10 single points of a cluster lifted off its slab, with the search for lower states, in the DFT code, 2 runs (5 atoms): 93 to 1,215 s each on 8 vCPUs (AMD EPYC 9755)."]}